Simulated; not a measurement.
{"formula": "HfNbTe4", "space_group": "C2/m", "property": "Bader charges", "method": {"name": "r²SCAN+rVV10, with Bader's analysis of the density", "program": "our DFT code", "known_error": "In our tests on over 100 crystals, our DFT code's and VASP's mean charges of an element differed by 0.01 e in the median, and by about 0.3 e at most, in perchlorates, where our DFT code's match a calculation with all the electrons."}, "notes": ["Sites are numbered by element in the order of the structure's list, and are given only where an element's atoms differ by 0.05 e or more.", "A Bader charge is not an oxidation state: in a salt it's usually smaller, and in an alloy it also counts how the atoms share the space.", "Our own script averages the atoms' charges, and gives any maximum of the density on a bond between two like atoms of a non-metal or metalloid to those atoms.", "Electrons between the atoms, as in an electride, count as an atom's unless the density has a maximum there.", "The values leave out spin–orbit coupling."], "caution": "The crystal's structure or ground state is in some doubt; see the notes after the results.", "values": {"mean_charges_e": {"Hf": 1.72, "Nb": 1.28, "Te": -0.75}, "charges_of_unlike_sites_e": {"Te1": -0.71, "Te2": -0.79}, "mean_basin_volumes_Å3": {"Hf": 14.6, "Nb": 15.9, "Te": 35.5}}, "structure": {"cell": {"a": 15.139, "b": 3.817, "c": 6.637, "beta": 115.93}, "sites": [["Hf", "2a", 0, 0, 0], ["Nb", "2d", 0, 0.5, 0.5], ["Te", "4i", 0.1306, 0, 0.7934], ["Te", "4i", 0.3681, 0, 0.6977]], "relaxed_in": "r²SCAN+rVV10", "starting_structure": "a guess, made by putting other elements into a structure that a learned potential had relaxed, and scaling its cell"}, "ground_state": {"method": "r²SCAN+rVV10", "program": "our DFT code", "energy_above_hull_meV_per_atom": 50, "magnetic_order": "ferromagnetic", "kind_of_order_is_decided_in_this_method": false}, "notes_on_the_results": {"notes": ["The remaining notes are on the crystal's structure and ground state.", "The magnetic order is undecided, since the lowest states are too close to rank with confidence. DFT often gives a metal weak moments that the real one lacks, so this one's may not be real."]}, "run_times": {"this_property": ["Our DFT code, r²SCAN+rVV10 single point with Bader charges (6 atoms, 512 k-points, spin-polarised): 96 s on 16 vCPUs (Intel Xeon)."]}}